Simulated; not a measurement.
{"formula": "Cu3VSeS3", "space_group": "R3m", "property": "Bader charges", "method": {"name": "r²SCAN, with Bader's analysis of the density", "program": "our DFT code", "known_error": "In our tests on over 100 crystals, our DFT code's and VASP's mean charges of an element differed by 0.01 e in the median, and by about 0.3 e at most, in perchlorates, where our DFT code's match a calculation with all the electrons."}, "notes": ["A Bader charge is not an oxidation state: in a salt it's usually smaller, and in an alloy it also counts how the atoms share the space.", "Our own script averages the atoms' charges, and gives any maximum of the density on a bond between two like atoms of a non-metal or metalloid to those atoms.", "The remaining notes are on the crystal's structure and ground state.", "r²SCAN puts Cu's and Ag's filled d levels too high, so such a compound's gap is typically 0.6 to 1.1 eV too narrow, and can close."], "structure": {"cell": {"a": 7.747, "c": 9.223}, "sites": [["Cu", "9b", 0.1639, 0.8361, 0], ["V", "3a", 0, 0, 0.169], ["Se", "3a", 0, 0, 0.4227], ["S", "9b", 0.1788, 0.8212, 0.7544]], "relaxed_in": "r²SCAN", "starting_structure": "a guess, made by putting other elements into another crystal's structure, and relaxing or resizing it with learned potentials"}, "values": {"mean_charges_e": {"Cu": 0.5, "V": 1.45, "Se": -0.62, "S": -0.78}, "mean_basin_volumes_Å3": {"Cu": 13.8, "V": 9.3, "Se": 30.0, "S": 26.4}}, "ground_state": {"method": "r²SCAN", "program": "our DFT code", "energy_above_hull_meV_per_atom": 0, "magnetic_order": "none"}, "run_times": {"this_property": ["Our DFT code, r²SCAN single point with Bader charges (8 atoms, 256 k-points): 23 s on 4 vCPUs (AMD EPYC)."]}}